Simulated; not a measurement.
{"series": "Pairs of B on a site of Si with a defect on a site of N in β-Si3N4, at the charge 0", "what_changes": "the partner", "about": "These values are gathered from the members' own records, and the series may have further members that aren't given here. A pair of members is compared in the methods that have both. The methods disagree on it if two put it in opposite orders, each by more than any stated margin, and it's otherwise too close to tell if one is within that margin. Signs are counted likewise. A percentage is null where the mean size is within the margin. Agreement between methods doesn't show that they're right.", "quantities": [{"quantity": "the relaxation volume, in Å³", "methods_and_checks": ["Plane-wave PAW DFT, from supercells' stresses, with each method on its own lattice. Against measurements, and as a share of their mean size, HSE06 missed the volumes of 12 dopants in Si, Ge, GaAs and diamond by 20% on average, the pressure shifts of 16 levels in Si, Ge, GaAs and InP by 19%, and the traceless dipoles of 6 defects in Si and diamond by 26%, with every clear sign right. Most of those levels' shifts are largely the band's own. No other host was checked, and so no oxide or nitride."], "members": [{"member": "C on a site of N", "HSE06": -5.8, "DD-r²SCAN": -5.5, "r²SCAN": -5.2}, {"member": "O on a site of N", "HSE06": -4.3, "DD-r²SCAN": -4.3, "r²SCAN": -4.4}, {"member": "a vacancy of N", "HSE06": -8.4, "DD-r²SCAN": -8.2, "r²SCAN": -8.2}], "agreement": {"margin": 0.7, "all methods": {"on_each_member's_sign": {"agree": 3, "disagree": 0}, "on_each_pair's_order": {"agree": 3, "disagree": 0}}, "DD-r²SCAN against HSE06": {"on_each_member's_sign": {"agree": 3, "disagree": 0}, "on_each_pair's_order": {"agree": 3, "disagree": 0}, "mean_difference": 0.167, "mean_absolute_difference_as_percent_of_the_mean_size": 2.7, "mean_absolute_difference_in_changes_between_members_as_percent_of_their_mean_size": 7.3}, "r²SCAN against HSE06": {"on_each_member's_sign": {"agree": 3, "disagree": 0}, "on_each_pair's_order": {"agree": 3, "disagree": 0}, "mean_difference": 0.233, "mean_absolute_difference_as_percent_of_the_mean_size": 4.9, "mean_absolute_difference_in_changes_between_members_as_percent_of_their_mean_size": 17.1}}}]}